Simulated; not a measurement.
{"material": "Im-3m V(110) on P4/mmm K₂PdCl₄(100)", "family": "metals on semiconductors and insulators", "design": {"substrate": "K2PdCl4", "film": "V", "fit": 1}, "method": "Our DFT code. r²SCAN+rVV10 with PAW at 480 eV and a dipole correction, on two stoichiometric slabs that meet at one interface, in vacuum. A metal's slab is about 12 Å thick, and another's about 18 to 22 Å, or less in the densest crystals. The learned potential PET-MAD, with D3, thins the strained film, relaxes each slab's far face, and searches the placings of a few stored endings. It moves a magnetic metal, and some other magnets, only as a whole, and those thin as a usual metal does. For up to three pairs of endings, DFT then relaxes up to 6 Å on each side of the interface, with the rest of the film rigid, and the same atoms of each slab alone. The values are those of the pair with the highest work of separation less the cost of its two cuts, which is the potential's less what the bare slabs gain in DFT. Band edges are the unstrained bulk crystals' in HSE06, plus spin–orbit shifts from r²SCAN in VASP where an element is as heavy as Cu (in a magnet, only with Se, Br, Te or I). They are lined up by the atoms' potentials in each slab's middle, and followed to the interface along any field there. Where a metal's carriers enter r²SCAN's own bands, they are read just behind the relaxed atoms. The crystals were relaxed once beforehand in VASP's r²SCAN+rVV10, and PET-MAD ranked their faces.", "check_against_measurements": {"summary": "The barriers were compared with published measurements on 249 pairs, whatever face was measured and with a pair's two barriers related by its measured gap, and were 0.45 eV off for electrons and 0.53 for holes (root mean square), with the largest misses on wide gaps. Their differences between two substrates under one metal beat predicting none, though for electrons only narrowly without the gaps of over 5 eV, but those between two metals on one substrate didn't: they were 0.44 eV off against 0.38, though 70% of those measured at 0.2 eV or more had the right sign. The works were compared with those of 62 pairs, mostly from liquid drops on ceramics or glass and then raised by 28% (the median by which the solid metals' calculated surface energies exceed their liquids' measured surface tensions), and were 0.76 J/m² too high on average, most of all on nitrides, SiC and diamond, and their differences were worse than predicting none (1.04 against 0.54 J/m²). The dipole is unchecked. Where two metals' barriers were calculated to differ by 0.65 eV or more, the measured difference was typically a third of that, so a ranking of metals is the calculation's, and may not hold in real contacts. The 25 electron barriers that were calculated at 0.6 eV or less, with 1.5 eV or more for holes, were 0.5 eV too low on average. About a fifth of the library was added after this comparison: most of its magnets, ordered alloys and semimetals, every crystal of over 24 atoms, and those with Pr, Nd or a noble gas. Eleven electron barriers with those metals, seven of them Cr's, were then 0.77 eV off, or 0.43 without Cr on BN, which was 2.2 eV too low. Three more were stopped unfinished.", "properties": {"electron barrier": {"bar": "missed, with an error in a change of substrate of 0.63 eV, against a bar of 0.40 and 1.31 for predicting no change", "least_change_taken_as_resolved": "0.65 eV"}, "hole barrier": {"bar": "missed, with an error in a change of substrate of 0.80 eV, against a bar of 0.40 and 1.71 for predicting no change", "least_change_taken_as_resolved": "0.8 eV"}}, "failed": {"a barrier's change between two metals on one substrate": "an error of 0.44 eV, against a bar of 0.40 and 0.38 for predicting no change", "work of separation": "an error in a change of 1.04 J/m², against a bar of 0.45 and 0.54 for predicting no change"}}, "known_limit": "Against measurements of liquid metals on crystals with a gap, this method's works of separation did worse than predicting no change. They are those of ideal, clean faces, and can be many times the measured ones, above all on diamond, SiC and nitrides.", "no_result": "In the learned potential PET-MAD the two crystals' atoms mix at once, so the search found no abrupt interface.", "run_times": ["HSE06 band edges of a bulk crystal in our DFT code (7 atoms): 6 s on 16 vCPUs (AMD EPYC).", "r²SCAN+rVV10 potentials and edges of a bulk crystal in our DFT code (7 atoms): 6 s on 16 vCPUs (Intel Xeon)."]}